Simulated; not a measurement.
{"property": "segregation of a dopant, solute or vacancy to a planar fault", "host": "ZnS", "host_structure": "zinc-blende", "fault": "intrinsic stacking fault on (1 1 1)", "guest": "Na on a site of Zn, at a charge of −1", "series": ["Guests on sites of Zn at the intrinsic stacking fault on (1 1 1) in zinc-blende ZnS"], "definition": "A segregation energy is that of the cell with the guest at a site, less that with it at the reference, 12.1 Å from the fault's middle. A negative one means that the fault binds the guest. The cell has a uniform background of opposite charge, and no free carriers. The record is for this charge alone, which needn't be the stable one. The fault is polar: in r²SCAN an electron's potential energy steps by +0.022 eV across it, as the height rises towards the cation face. So a negative guest lies 0.022 eV higher anywhere above the fault, until free carriers screen the step. Its energies are shifted to count from the crystal on the other side, with the repeated cell's own field taken out. Every method takes r²SCAN's step, so they agree more than they otherwise would.", "method": "r²SCAN, with plane waves and PAW, in a fixed periodic cell of 192 sites, in which the faults lie 25 Å apart and the guest 13.2 Å from its images. The learned potential PET-MAD, which knows no charge, relaxed 24 starts, with the guest or its neighbours pushed off each site. r²SCAN relaxed every atom, from each ideal site, shaken and without symmetry. The plane waves faded out smoothly about a cutoff of 360 eV, with Gaussian smearing of 0.01 eV, and energies are taken to zero width. The k-mesh was 2×2×1, shifted off Γ. The DFT code's search for lower electronic states ran on each final structure, and included magnetic ones. HSE06 and PBEsol repeated the main sites as single points on r²SCAN's structures, at 300 and 300 eV. The structures were scaled by 0.994 for PBEsol, which brings the pure host to that functional's own volume. There is no spin–orbit coupling, and no vibration or temperature. Neighbours are listed out to 2.85 Å, or to 1.22 times the nearest one's distance if that is more.", "known_errors": "No segregation energy has been checked against a measurement. Wider or longer cells moved ten guests' energies by 0.003 eV (3%) on average, and at most by 0.019. A search with about three times the starts, and harder shakes, changed one of 32 cases drawn at random by over 0.01 eV: an interstitial H, by 0.08. None of those guests had a lone pair.", "segregation_energy_on_the_site_nearest_the_fault's_middle_eV": {"r2SCAN": -0.038, "HSE06": -0.029, "PBEsol": -0.037}, "agreement": "The methods agree on the sign. They span 0.009, or 26% of their mean size.", "sites": [{"height_ang": 0.39, "segregation_energy_eV": {"r2SCAN": -0.038, "HSE06": -0.029, "PBEsol": -0.037}, "r2SCAN": {"without_the_guest": {"stacking": "hexagonal", "neighbours_ang": "4 S at 2.337", "bader_charge_e": 0.98}, "neighbours_ang": "3 S at 2.563, 1 S at 2.573", "move_off_the_site_ang": 0.02, "bader_charge_e": 0.83, "gap_on_a_mesh_that_misses_the_band_edges_eV": 3.09}}, {"height_ang": -2.73, "segregation_energy_eV": {"r2SCAN": -0.017, "HSE06": -0.017, "PBEsol": -0.016}, "r2SCAN": {"without_the_guest": {"stacking": "hexagonal", "neighbours_ang": "4 S at 2.337", "bader_charge_e": 0.97}, "neighbours_ang": "4 S at 2.557", "move_off_the_site_ang": 0.02, "bader_charge_e": 0.83, "gap_on_a_mesh_that_misses_the_band_edges_eV": 3.11}}, {"height_ang": 3.51, "segregation_energy_eV": {"r2SCAN": -0.011}, "r2SCAN": {"without_the_guest": {"stacking": "cubic", "neighbours_ang": "4 S at 2.334", "bader_charge_e": 0.97}, "neighbours_ang": "3 S at 2.560, 1 S at 2.572", "move_off_the_site_ang": 0.02, "bader_charge_e": 0.83, "gap_on_a_mesh_that_misses_the_band_edges_eV": 3.08}}, {"height_ang": -5.85, "segregation_energy_eV": {"r2SCAN": 0.001}, "r2SCAN": {"without_the_guest": {"stacking": "cubic", "neighbours_ang": "4 S at 2.334", "bader_charge_e": 0.97}, "neighbours_ang": "4 S at 2.555", "move_off_the_site_ang": 0.01, "bader_charge_e": 0.83, "gap_on_a_mesh_that_misses_the_band_edges_eV": 3.14}}, {"height_ang": 9.73, "segregation_energy_eV": {"r2SCAN": 0.022}, "r2SCAN": {"without_the_guest": {"stacking": "cubic", "neighbours_ang": "4 S at 2.334", "bader_charge_e": 0.97}, "neighbours_ang": "4 S at 2.556", "move_off_the_site_ang": 0.03, "bader_charge_e": 0.83, "gap_on_a_mesh_that_misses_the_band_edges_eV": 3.13}}, {"height_ang": -12.07, "role": "the reference", "stands_at_eV": 0.0, "r2SCAN": {"without_the_guest": {"stacking": "cubic", "neighbours_ang": "4 S at 2.334", "bader_charge_e": 0.97}, "neighbours_ang": "4 S at 2.556", "move_off_the_site_ang": 0.02, "bader_charge_e": 0.83, "gap_on_a_mesh_that_misses_the_band_edges_eV": 3.16}}], "clean_fault_r2SCAN": {"energy_mJ_per_m2": 12.4, "expansion_along_the_normal_ang": 0.019, "volume_for_each_site_ang3": 19.59}, "perfect_crystal_r2SCAN": {"space_group": "F-43m (216)", "unstrained_cell_to_which_the_indices_refer": {"a_ang": 5.39, "b_ang": 5.39, "c_ang": 5.39, "alpha": 90.0, "beta": 90.0, "gamma": 90.0}, "bulk_modulus_at_fixed_shape_and_sites_GPa": 79, "unstrained_gap_eV": 2.71}, "structures_r2SCAN": {"about": "The atoms are those nearest the guest, in Å from it, with z along the fault's normal.", "cell_ang": [[11.435, -6.602, 0.0], [0.0, 13.203, 0.0], [0.0, 0.0, 24.915]], "at_a_height_of_0.39_ang": ["Na 0.000 0.000 0.000", "S 0.000 2.419 -0.844", "S -2.095 -1.210 -0.844", "S 2.095 -1.210 -0.844", "S 0.000 -0.001 2.573", "Zn 0.000 2.237 -3.113", "Zn -1.938 -1.119 -3.113", "Zn 1.937 -1.119 -3.113", "Zn 1.899 3.339 0.005", "Zn 3.841 -0.025 0.005", "Zn -1.899 3.339 0.005", "Zn -1.943 -3.315 0.005", "Zn 1.942 -3.315 0.005", "Zn -3.842 -0.025 0.005", "Zn 0.000 2.197 3.169", "Zn 1.903 -1.099 3.169", "Zn -1.903 -1.099 3.169", "S 0.000 0.000 -3.863"], "at_the_reference": ["Na 0.000 0.000 0.000", "S 2.078 1.200 -0.881", "S 0.000 -2.399 -0.880", "S -2.078 1.199 -0.880", "S 0.000 0.000 2.557", "Zn 1.907 -1.101 3.130", "Zn 0.000 2.202 3.130", "Zn -1.908 -1.101 3.130", "Zn 1.938 3.310 -0.043", "Zn 3.836 0.024 -0.043", "Zn 1.897 -3.334 -0.043", "Zn -1.898 -3.334 -0.043", "Zn -3.837 0.024 -0.043", "Zn -1.939 3.310 -0.043", "Zn 1.940 1.120 -3.149", "Zn 0.000 -2.241 -3.149", "Zn -1.941 1.120 -3.149"]}, "run_times": ["r²SCAN relaxation of the perfect crystal, in the DFT code (2 atoms): 7 s on 8 vCPUs (AMD EPYC).", "r²SCAN relaxation of a fault, with single points of it and of the perfect crystal, in the DFT code, 2 runs (16 to 28 atoms): 29 to 82 s each on 16 vCPUs (AMD EPYC).", "a search of a guest's sites and forms on the learned potential PET-MAD (192 atoms): 126 s on 16 vCPUs (AMD EPYC).", "r²SCAN runs of the wide cell without a guest, in the DFT code, 2 runs (192 atoms): 28 to 81 s each on 16 vCPUs (AMD EPYC, AMD EPYC 9755).", "r²SCAN relaxation and single point of a guest at one site, in the DFT code, 6 runs (192 atoms): 382 to 453 s each on 16 vCPUs (AMD EPYC 9755).", "HSE06 single points on r²SCAN's structures, in the DFT code (192 atoms): 47 s on one H100.", "PBEsol search for the perfect crystal's volume, in the DFT code (2 atoms): 4 s on 8 vCPUs (AMD EPYC).", "PBEsol single points on r²SCAN's structures, in the DFT code, 3 runs (192 atoms): 157 to 169 s each on 16 vCPUs (AMD EPYC 9755)."]}